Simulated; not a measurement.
{"material": "C2/c Y₂SiO₅(10-1) on R-3m BaSiF₆(11-20)", "family": "junctions of semiconductors and insulators", "design": {"substrate": "BaSiF6", "film": "Y2SiO5", "fit": 1}, "method": "One abrupt interface between two stoichiometric slabs in vacuum, at 0 K, with the film strained to the substrate. Indices are on the axes of each space group's standard setting. Each crystal was relaxed beforehand in r²SCAN+rVV10 in VASP. The learned potential PET-MAD ranked its faces and endings, and with D3 chose the arrangement, and but for magnetic metals and some other magnets set the film's thinning and inner displacements and each slab's far face, which DFT holds as they are. r²SCAN+rVV10 in our DFT code (PAW, 480 eV, dipole correction) relaxed up to 6 Å on each side of the interface, and the same atoms of each slab alone, for up to three pairs of endings. The values are those of the pair with the highest work of separation less the cost of its two cuts, which is the potential's less what the bare slabs gain in DFT. Band edges are those of the unstrained bulk crystals in HSE06, plus any spin–orbit shift from r²SCAN in VASP, lined up by the atoms' potentials in each slab's middle, and followed to the interface along any field there.", "check_against_measurements": {"summary": "The valence offsets were compared with published measurements on 103 pairs, whatever face was measured, and the conduction offsets on 40, many of them derived from measured gaps. They were 0.91 and 0.93 eV off (root mean square). Half of the valence offsets were within 0.38 eV, but 19 missed by over 1 eV, and the worst by 3.9 eV. Sorted afterwards, those with a face that is said to be made neutral by a partly filled plane, or with a warning of a field, did no better than predicting no change, and those with a gap of over 6 eV were about 1.2 eV off. The work and the dipole are unchecked. About a fifth of the library was added after this comparison: most of its magnets, ordered alloys and semimetals, every crystal of over 24 atoms, and those with Pr, Nd or a noble gas.", "properties": {"valence offset": {"bar": "missed, with a mean error in a change of 0.92 eV, against a bar of 0.35 and 1.76 for predicting no change", "least_change_taken_as_resolved": "0.95 eV"}, "conduction offset": {"bar": "missed, with a mean error in a change of 0.70 eV, against a bar of 0.35 and 1.42 for predicting no change", "least_change_taken_as_resolved": "0.95 eV"}}}, "known_limit": "Our DFT code often warns that a k-mesh, which is shifted off Γ, lacks the crystal's symmetry. For 107 bulk crystals with that warning, the HSE06 gaps were within 0.1 eV of VASP's. Its effect on the slabs is untested.", "warnings": ["Only those faces of Y₂SiO₅ that have small cells were tried, so it may have one of lower energy.", "Nothing tests how far the two crystals would react in time, or whether this interface could be grown. Other faces, endings or oxygen contents can give very different values."], "substrate": {"formula": "BaSiF6", "space_group": "R-3m", "lattice_lengths_A": [7.131, 7.131, 6.939], "face": "(11-20)", "cells_in_the_ending": 1, "outer_planes_before_relaxing": "F₂, BaSiF₂ at 1.2 Å, F₂ at 2.4 Å", "on_the_relaxed_bare_face": "each element's outermost atom lies at a depth of 0.0 Å for F, 1.1 Å for Si and 1.3 Å for Ba", "hse06_gap_eV": 10.32, "r2scan_rvv10_gap_without_spin_orbit_coupling_eV": 8.84, "spin_orbit_coupling_included": true, "bare_ionisation_energy_eV": 10.5, "bare_electron_affinity_eV": 0.18}, "film": {"formula": "Y2SiO5", "space_group": "C2/c", "lattice_lengths_A": [14.412, 6.704, 10.377], "face": "(10-1)", "cells_in_the_ending": 1, "outer_planes_before_relaxing": "O₄, Y₂ at 0.4 Å, Si₂O₂ at 1.0 Å, Y₂O₂ at 1.7 Å", "on_the_relaxed_bare_face": "each element's outermost atom lies at a depth of 0.0 Å for O, 0.7 Å for Y and 0.9 Å for Si", "note": "The lattice lengths are the unstrained crystal's, and the bare levels the strained film's.", "hse06_gap_eV": 6.56, "r2scan_rvv10_gap_without_spin_orbit_coupling_eV": 5.42, "spin_orbit_coupling_included": true, "bare_ionisation_energy_eV": 8.16, "bare_electron_affinity_eV": 1.6}, "fit": "1 cell of Y₂SiO₅(10-1) on 3 of BaSiF₆(11-20), with [010] along [0001], in 85.7 Å² and 272 atoms; the film is strained by +3.5% and −1.1% in the plane and −0.4% along its normal", "values": {"valence_offset_eV": 2.53, "conduction_offset_eV": -1.23, "work_of_separation_J_per_m2": 0.78, "shortest_distance_across_A": 2.34, "interface_dipole_eV": 0.19, "alignment": "straddling (type I), with the lower conduction edge in Y₂SiO₅ and the higher valence edge in Y₂SiO₅"}, "standard_errors": {}, "definitions": {"valence_offset_eV": "The film's valence edge less the substrate's.", "conduction_offset_eV": "The film's conduction edge less the substrate's.", "work_of_separation_J_per_m2": "The energy to part the interface into two relaxed slabs, with the film still strained.", "shortest_distance_across_A": "The shortest distance between an atom of the substrate and one of the film.", "interface_dipole_eV": "How far joining raises the film's levels against the substrate's, from where a common vacuum level puts them."}, "search": ["the learned potential PET-MAD, with D3's dispersion, relaxed 32 placings of 2 pairs of endings, and has a work of separation of 0.84 J/m² for this one", "BaSiF₆ ends, before relaxing and in one cell of its face, in F₂, BaSiF₂ at 1.2 Å, F₂ at 2.4 Å", "Y₂SiO₅ ends, before relaxing and in one cell of its face, in O₄, Y₂ at 0.4 Å, Si₂O₂ at 1.0 Å, Y₂O₂ at 1.7 Å"], "other_endings": ["in the same DFT with Y₂SiO₅ ending in O₂, Y₂O₂ at 0.4 Å, Si₂O₂ at 1.2 Å, Y₂O₂ at 1.8 Å, which ranks 0.07 J/m² behind: valence offset +2.78 eV, conduction offset −0.98 eV, dipole −0.52 eV and work of separation 0.85 J/m², with a bare ionisation energy of 7.20 eV for Y₂SiO₅ and Y–F nearest across (its joined cell's furthest atom, of Ba, moved 0.85 Å)"], "bonding": "shortest distance across 2.34 Å (Y–F, the film's atom first); contacts within 1.17 times their covalent radii and 0.7 Å of both atoms' shortest: Y–F 7.0 per nm² at 2.34–2.83 Å, O–Ba 5.8 per nm² at 2.60–2.92 Å", "structure": {"cell_A": [[3.398, 6.049, 0.0], [-10.769, 6.049, 0.0], [0.0, 0.0, 56.0]], "symbols": "F F Ba Si F F F F F F Ba Si F F F F F F Ba Si F F F F F F Ba Si F F F F F F Ba Si F F F F F F Ba Si F F F F F F Ba Si F F F F F F Ba Si F F F F F F Ba Si F F F F F F Ba Si F F F F F F Ba Si F F F F F F Ba Si F F F F F F Ba Si F F F F F F Ba Si F F F F F F Ba Si F F F F F F Ba Si F F F F F F Ba Si F F F F F F Ba Si F F F F O O O O Y Y O O Si Si Y Y O O O O O O O O Y Y Si Si O O Y Y O O O O O O O O Y Y O O Si Si Y Y O O O O O O O O Y Y Si Si O O Y Y O O O O O O O O Y Y O O Si Si Y Y O O O O O O O O Y Y Si Si O O Y Y O O O O O O O O Y Y O O Si Si Y Y O O O O O O O O Y Y Si Si O O Y Y O O O O", "substrate_atoms": 144, "positions_from_the_learned_potential_A": [[-2.64, 6.67, 7.45], [-9.46, 5.42, 7.45], [-5.38, 3.02, 8.73], [-8.41, 6.05, 8.58], [-7.62, 4.52, 8.61], [-4.47, 7.57, 8.61], [-9.45, 5.48, 9.82], [-2.63, 6.62, 9.81], [-3.26, 9.61, 11.08], [-5.43, 8.54, 11.08], [-6.05, 6.05, 12.22], [-4.35, 9.07, 12.27], [-3.64, 7.54, 12.26], [-5.05, 10.61, 12.26], [-5.43, 8.54, 13.45], [-3.26, 9.61, 13.45], [-2.6, 6.58, 14.64], [-9.49, 5.51, 14.64], [-1.99, 9.07, 15.83], [-8.41, 6.05, 15.83], [-7.7, 4.51, 15.83], [-4.39, 7.59, 15.83], [-9.49, 5.51, 17.02], [-2.6, 6.58, 17.02], [-3.26, 9.61, 18.21], [-5.43, 8.54, 18.21], [-6.05, 6.05, 19.39], [-4.35, 9.07, 19.39], [-3.64, 7.53, 19.39], [-5.05, 10.62, 19.39], [-5.43, 8.54, 20.58], [-3.26, 9.61, 20.58], [-2.6, 6.58, 21.77], [-9.49, 5.51, 21.77], [-5.38, 3.07, 22.89], [-8.41, 6.04, 22.97], [-7.71, 4.51, 22.96], [-4.38, 7.61, 22.93], [-9.53, 5.5, 24.12], [-2.56, 6.65, 24.11], [-3.17, 9.51, 25.2], [-5.46, 8.64, 25.14], [-6.01, 6.05, 27.18], [-4.34, 9.06, 26.27], [-3.79, 7.47, 26.35], [-4.86, 10.66, 26.35], [-5.51, 8.67, 27.49], [-3.27, 9.43, 27.57], [-7.36, 6.67, 7.45], [-0.02, 5.42, 7.45], [-6.71, 9.07, 8.73], [1.04, 6.05, 8.58], [1.83, 4.52, 8.61], [-9.19, 7.57, 8.61], [-0.01, 5.48, 9.82], [-7.35, 6.62, 9.81], [-7.99, 9.61, 11.08], [0.62, 2.49, 11.08], [-7.37, 12.1, 12.22], [-9.07, 9.07, 12.27], [-8.37, 7.54, 12.26], [1.0, 4.56, 12.26], [0.61, 2.49, 13.45], [-7.98, 9.61, 13.45], [-7.32, 6.58, 14.64], [-0.05, 5.51, 14.64], [-6.71, 9.07, 15.83], [1.04, 6.05, 15.83], [1.74, 4.51, 15.83], [-9.11, 7.59, 15.83], [-0.05, 5.51, 17.02], [-7.32, 6.58, 17.02], [-7.98, 9.61, 18.21], [0.61, 2.49, 18.21], [-7.37, 12.1, 19.39], [-9.07, 9.07, 19.39], [-8.36, 7.53, 19.39], [0.99, 4.57, 19.39], [0.61, 2.49, 20.58], [-7.98, 9.61, 20.58], [-7.32, 6.58, 21.77], [-0.05, 5.51, 21.77], [-6.73, 9.05, 22.9], [1.04, 6.03, 22.96], [1.75, 4.5, 22.97], [-9.14, 7.59, 22.96], [-0.04, 5.45, 24.15], [-7.37, 6.59, 24.16], [-7.91, 9.68, 25.7], [0.7, 2.57, 25.57], [-10.57, 6.04, 26.6], [-9.03, 9.11, 26.81], [-8.26, 7.57, 26.79], [1.04, 4.63, 26.85], [0.68, 2.46, 27.95], [-8.04, 9.57, 28.13], [2.08, 6.67, 7.45], [-4.74, 5.42, 7.45], [-0.66, 3.02, 8.73], [-3.68, 6.05, 8.58], [-2.9, 4.52, 8.61], [0.25, 7.57, 8.61], [-4.73, 5.48, 9.82], [2.09, 6.62, 9.81], [-1.94, 3.56, 11.08], [-4.11, 2.49, 11.08], [-1.32, 6.05, 12.22], [-3.02, 3.02, 12.27], [-2.32, 1.49, 12.26], [-3.72, 4.56, 12.26], [-4.11, 2.49, 13.45], [-1.94, 3.56, 13.45], [2.12, 6.58, 14.64], [-4.77, 5.51, 14.64], [-0.66, 3.02, 15.83], [-3.69, 6.05, 15.83], [-2.98, 4.51, 15.83], [0.33, 7.59, 15.83], [-4.77, 5.51, 17.02], [2.12, 6.58, 17.02], [-1.94, 3.56, 18.21], [-4.11, 2.49, 18.21], [-1.32, 6.05, 19.39], [-3.02, 3.02, 19.39], [-2.32, 1.48, 19.39], [-3.73, 4.57, 19.39], [-4.11, 2.49, 20.58], [-1.94, 3.56, 20.58], [2.12, 6.58, 21.77], [-4.77, 5.51, 21.77], [-0.66, 3.0, 22.97], [-3.69, 6.07, 22.96], [-2.95, 4.53, 23.01], [0.31, 7.56, 23.02], [-4.74, 5.55, 24.16], [2.09, 6.58, 24.18], [-2.09, 3.26, 25.64], [-4.31, 2.5, 26.07], [-1.38, 5.99, 26.39], [-3.09, 3.19, 27.0], [-2.58, 1.57, 27.39], [-3.71, 4.74, 26.64], [-4.08, 3.23, 28.41], [-1.88, 3.82, 27.92], [-0.07, 2.69, 48.36], [-5.28, 6.02, 48.35], [-9.15, 6.55, 48.55], [-2.53, 5.72, 48.55], [-1.82, 3.81, 47.84], [-7.15, 6.93, 47.83], [-6.46, 8.96, 47.56], [-3.19, 2.17, 47.56], [0.65, 1.43, 47.66], [-3.83, 6.07, 47.65], [-1.73, 8.9, 46.82], [-8.05, 10.26, 46.82], [-9.03, 8.14, 46.56], [-3.83, 4.79, 46.56], [-3.57, 7.48, 46.81], [-0.42, 0.47, 46.81], [-6.89, 4.18, 46.09], [0.66, 5.03, 46.1], [-1.43, 3.39, 45.63], [-6.59, 6.82, 45.62], [-5.19, 8.71, 45.76], [1.08, 7.27, 45.76], [-0.23, 4.3, 44.94], [-6.74, 5.32, 44.93], [-4.19, 2.37, 44.98], [-7.15, 9.71, 44.98], [-8.6, 7.7, 44.4], [-3.23, 4.65, 44.39], [-1.08, 5.42, 44.14], [-8.14, 5.46, 44.14], [0.67, 3.37, 43.98], [-5.48, 5.04, 43.97], [-4.93, 8.75, 43.45], [1.18, 7.01, 43.46], [-3.21, 6.7, 43.28], [-10.34, 6.62, 43.27], [-6.47, 10.43, 43.02], [-1.06, 7.46, 43.02], [-3.58, 3.62, 42.5], [-7.91, 8.53, 42.5], [-4.05, 7.82, 42.46], [-0.97, 0.7, 42.46], [0.91, 3.4, 41.76], [-5.38, 4.81, 41.75], [-2.87, 8.7, 41.69], [2.28, 5.29, 41.69], [-0.81, 1.89, 41.36], [-4.99, 7.06, 41.36], [-0.79, 4.71, 41.04], [-7.38, 5.59, 41.04], [-6.1, 10.0, 40.71], [-0.48, 7.36, 40.71], [-2.5, 3.2, 40.64], [-6.99, 7.83, 40.64], [-8.32, 4.83, 39.94], [-0.63, 5.9, 39.94], [-8.78, 9.03, 39.89], [-4.46, 4.11, 39.89], [-2.5, 8.26, 39.38], [2.85, 5.19, 39.38], [-9.17, 5.94, 39.13], [-2.04, 6.02, 39.14], [-4.04, 9.93, 38.97], [0.63, 5.66, 38.96], [-2.21, 3.26, 38.38], [-6.89, 7.53, 38.39], [-0.49, 1.2, 38.23], [-4.22, 7.16, 38.22], [-3.75, 4.92, 37.98], [-9.1, 8.0, 37.98], [-8.23, 10.21, 37.46], [-5.19, 3.03, 37.46], [-1.33, 2.31, 37.41], [-5.62, 7.29, 37.42], [-3.74, 9.99, 36.72], [0.74, 5.35, 36.71], [-0.15, 3.19, 36.65], [-5.77, 5.83, 36.65], [-5.46, 8.48, 36.32], [-2.27, 1.55, 36.31], [-8.84, 5.25, 36.0], [-1.26, 6.13, 35.99], [-3.38, 4.49, 35.67], [-8.53, 7.9, 35.66], [-7.15, 9.79, 35.59], [-0.87, 8.38, 35.6], [-2.2, 5.37, 34.9], [-8.68, 6.44, 34.9], [-6.06, 3.52, 34.85], [1.65, 4.65, 34.85], [0.22, 2.76, 34.33], [-5.2, 5.73, 34.33], [-3.05, 6.52, 34.13], [-10.1, 6.57, 34.12], [-1.32, 4.43, 33.92], [-7.43, 6.19, 33.9], [-6.92, 9.77, 33.41], [-0.77, 8.23, 33.36], [-5.17, 7.75, 33.15], [-1.5, 1.73, 33.18], [2.34, 5.46, 32.97], [-3.03, 8.57, 32.95], [-5.52, 4.74, 32.37], [0.93, 3.49, 32.37], [-6.03, 8.91, 32.39], [-2.92, 1.81, 32.42], [-1.02, 4.38, 31.62], [-7.32, 5.97, 31.58], [-4.82, 9.85, 31.75], [0.31, 6.33, 31.82], [-2.78, 2.79, 31.11], [-6.85, 8.21, 31.16], [-2.74, 5.67, 30.97], [-9.3, 6.87, 30.76], [-7.72, 10.93, 30.97], [-2.52, 8.37, 30.69], [-4.54, 4.31, 30.49], [-8.94, 9.1, 30.38], [-10.25, 5.81, 29.93], [-2.69, 6.91, 29.9], [0.27, 4.48, 29.88], [-6.48, 5.01, 29.75], [-4.52, 9.33, 29.53], [0.67, 6.55, 29.58], [-0.63, 0.5, 29.05], [-4.18, 6.98, 29.25], [-5.89, 10.96, 29.02], [-1.44, 6.71, 28.91]], "relaxed_positions_A": [[-2.64, 6.67, 7.45], [-9.46, 5.42, 7.45], [-5.38, 3.02, 8.73], [-8.41, 6.05, 8.58], [-7.62, 4.52, 8.61], [-4.47, 7.57, 8.61], [-9.45, 5.48, 9.82], [-2.63, 6.62, 9.81], [-3.26, 9.61, 11.08], [-5.43, 8.54, 11.08], [-6.05, 6.05, 12.22], [-4.35, 9.07, 12.27], [-3.64, 7.54, 12.26], [-5.05, 10.61, 12.26], [-5.43, 8.54, 13.45], [-3.26, 9.61, 13.45], [-2.6, 6.58, 14.64], [-9.49, 5.51, 14.64], [-1.99, 9.07, 15.83], [-8.41, 6.05, 15.83], [-7.7, 4.51, 15.83], [-4.39, 7.59, 15.83], [-9.49, 5.51, 17.02], [-2.6, 6.58, 17.02], [-3.26, 9.61, 18.21], [-5.43, 8.54, 18.21], [-6.05, 6.05, 19.39], [-4.35, 9.07, 19.39], [-3.64, 7.53, 19.39], [-5.05, 10.62, 19.39], [-5.43, 8.54, 20.58], [-3.26, 9.61, 20.58], [-2.6, 6.58, 21.77], [-9.49, 5.51, 21.77], [-5.38, 3.07, 22.91], [-8.41, 6.05, 22.97], [-7.71, 4.51, 22.96], [-4.38, 7.61, 22.93], [-9.53, 5.51, 24.11], [-2.57, 6.65, 24.11], [-3.16, 9.52, 25.19], [-5.45, 8.66, 25.13], [-5.99, 6.06, 27.24], [-4.33, 9.07, 26.26], [-3.79, 7.48, 26.34], [-4.85, 10.68, 26.33], [-5.5, 8.69, 27.48], [-3.27, 9.44, 27.56], [-7.36, 6.67, 7.45], [-0.02, 5.42, 7.45], [-6.71, 9.07, 8.73], [1.04, 6.05, 8.58], [1.83, 4.52, 8.61], [-9.19, 7.57, 8.61], [-0.01, 5.48, 9.82], [-7.35, 6.62, 9.81], [-7.99, 9.61, 11.08], [0.62, 2.49, 11.08], [-7.37, 12.1, 12.22], [-9.07, 9.07, 12.27], [-8.37, 7.54, 12.26], [1.0, 4.56, 12.26], [0.61, 2.49, 13.45], [-7.98, 9.61, 13.45], [-7.32, 6.58, 14.64], [-0.05, 5.51, 14.64], [-6.71, 9.07, 15.83], [1.04, 6.05, 15.83], [1.74, 4.51, 15.83], [-9.11, 7.59, 15.83], [-0.05, 5.51, 17.02], [-7.32, 6.58, 17.02], [-7.98, 9.61, 18.21], [0.61, 2.49, 18.21], [-7.37, 12.1, 19.39], [-9.07, 9.07, 19.39], [-8.36, 7.53, 19.39], [0.99, 4.57, 19.39], [0.61, 2.49, 20.58], [-7.98, 9.61, 20.58], [-7.32, 6.58, 21.77], [-0.05, 5.51, 21.77], [-6.74, 9.06, 22.93], [1.04, 6.04, 22.96], [1.75, 4.5, 22.96], [-9.14, 7.59, 22.96], [-0.04, 5.45, 24.14], [-7.37, 6.6, 24.16], [-7.89, 9.67, 25.65], [0.72, 2.57, 25.5], [-10.56, 6.03, 26.61], [-9.03, 9.11, 26.75], [-8.25, 7.57, 26.74], [1.04, 4.63, 26.76], [0.67, 2.47, 27.86], [-8.06, 9.56, 28.08], [2.08, 6.67, 7.45], [-4.74, 5.42, 7.45], [-0.66, 3.02, 8.73], [-3.68, 6.05, 8.58], [-2.9, 4.52, 8.61], [0.25, 7.57, 8.61], [-4.73, 5.48, 9.82], [2.09, 6.62, 9.81], [-1.94, 3.56, 11.08], [-4.11, 2.49, 11.08], [-1.32, 6.05, 12.22], [-3.02, 3.02, 12.27], [-2.32, 1.49, 12.26], [-3.72, 4.56, 12.26], [-4.11, 2.49, 13.45], [-1.94, 3.56, 13.45], [2.12, 6.58, 14.64], [-4.77, 5.51, 14.64], [-0.66, 3.02, 15.83], [-3.69, 6.05, 15.83], [-2.98, 4.51, 15.83], [0.33, 7.59, 15.83], [-4.77, 5.51, 17.02], [2.12, 6.58, 17.02], [-1.94, 3.56, 18.21], [-4.11, 2.49, 18.21], [-1.32, 6.05, 19.39], [-3.02, 3.02, 19.39], [-2.32, 1.48, 19.39], [-3.73, 4.57, 19.39], [-4.11, 2.49, 20.58], [-1.94, 3.56, 20.58], [2.12, 6.58, 21.77], [-4.77, 5.51, 21.77], [-0.66, 3.0, 23.01], [-3.69, 6.08, 22.96], [-2.95, 4.53, 23.0], [0.31, 7.57, 23.0], [-4.74, 5.55, 24.15], [2.1, 6.57, 24.18], [-2.08, 3.26, 25.62], [-4.3, 2.52, 26.04], [-1.38, 6.01, 26.4], [-3.09, 3.19, 26.98], [-2.6, 1.58, 27.37], [-3.69, 4.75, 26.6], [-4.09, 3.25, 28.37], [-1.86, 3.83, 27.88], [-0.07, 2.69, 48.35], [-5.29, 6.01, 48.34], [-9.16, 6.54, 48.54], [-2.54, 5.72, 48.54], [-1.82, 3.81, 47.82], [-7.15, 6.93, 47.82], [-6.46, 8.95, 47.55], [-3.2, 2.17, 47.55], [0.64, 1.42, 47.64], [-3.84, 6.06, 47.64], [-1.74, 8.89, 46.81], [-8.05, 10.26, 46.81], [-9.03, 8.14, 46.55], [-3.84, 4.78, 46.55], [-3.57, 7.48, 46.8], [-0.43, 0.47, 46.8], [-6.9, 4.18, 46.08], [0.66, 5.02, 46.09], [-1.43, 3.39, 45.61], [-6.59, 6.82, 45.61], [-5.2, 8.7, 45.75], [1.08, 7.26, 45.75], [-0.23, 4.29, 44.93], [-6.74, 5.32, 44.92], [-4.19, 2.36, 44.97], [-7.16, 9.71, 44.97], [-8.61, 7.7, 44.38], [-3.24, 4.65, 44.38], [-1.08, 5.42, 44.13], [-8.15, 5.45, 44.13], [0.67, 3.37, 43.97], [-5.48, 5.04, 43.96], [-4.93, 8.75, 43.44], [1.18, 7.01, 43.45], [-3.21, 6.7, 43.26], [-10.34, 6.62, 43.26], [-6.48, 10.42, 43.01], [-1.06, 7.46, 43.01], [-3.59, 3.62, 42.49], [-7.91, 8.53, 42.49], [-4.06, 7.81, 42.44], [-0.97, 0.69, 42.45], [0.9, 3.4, 41.75], [-5.38, 4.81, 41.74], [-2.88, 8.69, 41.68], [2.28, 5.29, 41.68], [-0.81, 1.88, 41.35], [-4.99, 7.06, 41.35], [-0.8, 4.71, 41.03], [-7.38, 5.58, 41.03], [-6.1, 9.99, 40.7], [-0.49, 7.35, 40.7], [-2.51, 3.19, 40.63], [-6.99, 7.83, 40.63], [-8.32, 4.82, 39.93], [-0.64, 5.9, 39.93], [-8.79, 9.03, 39.88], [-4.47, 4.1, 39.88], [-2.5, 8.26, 39.36], [2.85, 5.18, 39.37], [-9.17, 5.94, 39.11], [-2.04, 6.02, 39.12], [-4.05, 9.93, 38.96], [0.63, 5.66, 38.95], [-2.21, 3.25, 38.37], [-6.89, 7.52, 38.38], [-0.49, 1.19, 38.22], [-4.22, 7.16, 38.21], [-3.76, 4.92, 37.96], [-9.11, 8.0, 37.96], [-8.24, 10.21, 37.44], [-5.19, 3.02, 37.45], [-1.34, 2.31, 37.4], [-5.62, 7.29, 37.4], [-3.75, 9.99, 36.7], [0.73, 5.35, 36.7], [-0.16, 3.19, 36.63], [-5.77, 5.83, 36.63], [-5.46, 8.48, 36.3], [-2.27, 1.55, 36.3], [-8.84, 5.25, 35.98], [-1.26, 6.12, 35.98], [-3.38, 4.49, 35.65], [-8.53, 7.89, 35.65], [-7.16, 9.78, 35.58], [-0.87, 8.37, 35.58], [-2.2, 5.37, 34.89], [-8.68, 6.44, 34.88], [-6.07, 3.52, 34.84], [1.65, 4.65, 34.84], [0.22, 2.75, 34.32], [-5.2, 5.73, 34.32], [-3.05, 6.51, 34.1], [-10.1, 6.56, 34.09], [-1.33, 4.43, 33.9], [-7.44, 6.18, 33.88], [-6.94, 9.75, 33.38], [-0.77, 8.24, 33.33], [-5.18, 7.73, 33.1], [-1.5, 1.73, 33.15], [2.34, 5.46, 32.97], [-3.04, 8.56, 32.95], [-5.52, 4.73, 32.36], [0.93, 3.48, 32.35], [-6.03, 8.91, 32.36], [-2.93, 1.8, 32.4], [-1.02, 4.37, 31.61], [-7.31, 5.98, 31.58], [-4.82, 9.87, 31.74], [0.3, 6.32, 31.81], [-2.78, 2.77, 31.08], [-6.83, 8.22, 31.11], [-2.75, 5.65, 30.93], [-9.29, 6.87, 30.74], [-7.73, 10.95, 30.95], [-2.53, 8.37, 30.68], [-4.54, 4.28, 30.49], [-8.94, 9.1, 30.38], [-10.25, 5.82, 29.92], [-2.69, 6.91, 29.88], [0.27, 4.47, 29.86], [-6.48, 5.01, 29.74], [-4.52, 9.35, 29.53], [0.68, 6.54, 29.58], [-0.62, 0.52, 29.03], [-4.17, 7.01, 29.2], [-5.9, 10.96, 28.99], [-1.43, 6.73, 28.9]], "largest_force_eV_per_A": 0.204}, "run_times": ["structure search with the learned potential PET-MAD and D3 (272 atoms): 1,381 s on 16 vCPUs (AMD EPYC).", "r²SCAN+rVV10 potentials and edges of a bulk crystal in our DFT code, 2 runs (8 to 32 atoms): 7 to 22 s each on 16 vCPUs (Intel Xeon).", "HSE06 band edges of a bulk crystal in our DFT code (8 atoms): 8 s on 16 vCPUs (AMD EPYC).", "HSE06 band edges of a bulk crystal in our DFT code (32 atoms): 7 s on 60 vCPUs (AMD EPYC).", "r²SCAN+rVV10 relaxation of a slab in our DFT code, 5 runs (128 to 272 atoms): 58 to 1,165 s each on 16 vCPUs (AMD EPYC, Intel Xeon).", "r²SCAN+rVV10 single point of a slab in our DFT code, 5 runs (128 to 272 atoms): 59 to 680 s each on 16 vCPUs (AMD EPYC, Intel Xeon)."]}